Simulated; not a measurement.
{"series": "Single impacts of Ar at 25 eV on chlorinated monoclinic HfO₂(-111), with 2.3 terminal Cl and 6.9 bridging Cl per nm², along the normal", "what_changes": "the aim", "about": "These values are gathered from the members' own records, and the series may have further members that aren't given here. A pair of members is compared in the methods that have both. The methods disagree on it if two put it in opposite orders, each by more than any stated margin, and it's otherwise too close to tell if one is within that margin. Signs are counted likewise. A percentage is null where the mean size is within the margin. Agreement between methods doesn't show that they're right.", "quantities": [{"quantity": "the share of its energy that the projectile takes away, in %", "methods_and_checks": ["Each value is from one trajectory of a neutral atom into a slab at rest, by Born–Oppenheimer dynamics in VASP in the functional that is named. It hasn't been checked against measurements. The periodic cells are small, which can change what leaves and the damage. Such cells were tested against much larger ones with Ar, on a learned potential. Where either cell lost an atom off its top, both lost as many in about 70%. The counts of broken bonds differed by 28% of their mean. Bonds are judged by distance."], "members": [{"member": "a point 0.1 Å from the highest Hf atom", "note": "In r²SCAN: The Ar is reflected, and keeps 9.22 eV (36.9% of its energy). Nothing else leaves within 546 fs. No bond is left broken or new. Its own record lists a doubt.", "r²SCAN": 36.9}, {"member": "a point 0.1 Å from the highest atom, which is Cl", "note": "In r²SCAN: The Ar is reflected, and keeps 0.54 eV (2.1% of its energy). Nothing else leaves within 334 fs. Once relaxed, atoms of the slab that have moved by over 1 Å: 2 Cl and 2 O (the deepest began 1.4 Å beneath the host's top). The furthest move is 2.32 Å. Bonds between its remaining atoms that are broken: 2 Hf–O and 2 Hf–Cl. New ones: 2 Hf–Cl and 1 Hf–O (2.31 to 3.14 Å).", "r²SCAN": 2.1}, {"member": "a point 0.1 Å from the middle of the widest gap between the top atoms", "note": "In r²SCAN: The Ar is reflected, and keeps 2.24 eV (9.0% of its energy). Nothing else leaves within 555 fs. Once relaxed, atoms of the slab that have moved by over 1 Å: 3 Cl and 3 O (the deepest began 1.5 Å beneath the host's top), of which 1 took a like atom's place. The furthest move is 2.77 Å. Bonds between its remaining atoms that are broken: 5 Hf–O and 4 Hf–Cl. New ones: 4 Hf–O and 2 Hf–Cl (2.02 to 3.37 Å). Its own record lists a doubt.", "r²SCAN": 9.0}, {"member": "point 1 of an evenly scattered sequence", "note": "In r²SCAN: The Ar is reflected, and keeps 2.40 eV (9.6% of its energy). Nothing else leaves within 562 fs. No bond is left broken or new. Its own record lists a doubt.", "r²SCAN": 9.6}, {"member": "point 2 of an evenly scattered sequence", "note": "In r²SCAN: The Ar is reflected, and keeps 1.69 eV (6.8% of its energy). Nothing else leaves within 418 fs. No bond is left broken or new.", "r²SCAN": 6.8}]}, {"quantity": "the projectile's greatest depth beneath the host's highest atom, in Å", "methods_and_checks": ["Each value is from one trajectory of a neutral atom into a slab at rest, by Born–Oppenheimer dynamics in VASP in the functional that is named. It hasn't been checked against measurements."], "members": [{"member": "a point 0.1 Å from the highest Hf atom", "note": "Its own record lists a doubt.", "r²SCAN": -1.54}, {"member": "a point 0.1 Å from the highest atom, which is Cl", "r²SCAN": -3.26}, {"member": "a point 0.1 Å from the middle of the widest gap between the top atoms", "note": "Its own record lists a doubt.", "r²SCAN": -0.28}, {"member": "point 1 of an evenly scattered sequence", "note": "Its own record lists a doubt.", "r²SCAN": -0.57}, {"member": "point 2 of an evenly scattered sequence", "r²SCAN": -1.68}]}, {"quantity": "the greatest kinetic energy of any of the slab's atoms, in eV", "methods_and_checks": ["Each value is from one trajectory of a neutral atom into a slab at rest, by Born–Oppenheimer dynamics in VASP in the functional that is named. It hasn't been checked against measurements."], "members": [{"member": "a point 0.1 Å from the highest Hf atom", "note": "Its own record lists a doubt.", "r²SCAN": 7.78}, {"member": "a point 0.1 Å from the highest atom, which is Cl", "r²SCAN": 13.34}, {"member": "a point 0.1 Å from the middle of the widest gap between the top atoms", "note": "Its own record lists a doubt.", "r²SCAN": 7.75}, {"member": "point 1 of an evenly scattered sequence", "note": "Its own record lists a doubt.", "r²SCAN": 5.39}, {"member": "point 2 of an evenly scattered sequence", "r²SCAN": 15.49}]}, {"quantity": "the potential energy at the step with the greatest force on the projectile, in eV", "methods_and_checks": ["Single points in VASP on structures from one r²SCAN trajectory for each member, counted from the slab at rest and the projectile far away. All the methods share those structures, and what an impact leaves is partly chance, so their agreement doesn't make a jump between members a trend. No such energy has been checked against a measurement."], "members": [{"member": "a point 0.1 Å from the highest Hf atom", "note": "Its own record lists a doubt.", "r²SCAN": 18.41, "r²SCAN+rVV10": 18.19, "PBEsol": 17.42, "RPBE": 19.26}, {"member": "a point 0.1 Å from the highest atom, which is Cl", "r²SCAN": 12.81, "r²SCAN+rVV10": 12.69, "PBEsol": 11.99, "RPBE": 12.92}, {"member": "a point 0.1 Å from the middle of the widest gap between the top atoms", "note": "Its own record lists a doubt.", "r²SCAN": 12.51, "r²SCAN+rVV10": 12.24, "PBEsol": 11.47, "RPBE": 13.35}, {"member": "point 1 of an evenly scattered sequence", "note": "Its own record lists a doubt.", "r²SCAN": 11.76, "r²SCAN+rVV10": 11.47, "PBEsol": 10.72, "RPBE": 12.68}, {"member": "point 2 of an evenly scattered sequence", "r²SCAN": 11.61, "r²SCAN+rVV10": 11.43, "PBEsol": 10.84, "RPBE": 11.93}], "agreement": {"margin": 0.2, "all methods": {"on_each_member's_sign": {"agree": 5, "disagree": 0}, "on_each_pair's_order": {"agree": 8, "disagree": 1, "too_close_to_tell": 1}}, "r²SCAN+rVV10 against r²SCAN": {"on_each_member's_sign": {"agree": 5, "disagree": 0}, "on_each_pair's_order": {"agree": 9, "disagree": 0, "too_close_to_tell": 1}, "mean_difference": -0.216, "mean_absolute_difference_as_percent_of_the_mean_size": 1.6, "mean_absolute_difference_in_changes_between_members_as_percent_of_their_mean_size": 2.9}, "PBEsol against r²SCAN": {"on_each_member's_sign": {"agree": 5, "disagree": 0}, "on_each_pair's_order": {"agree": 9, "disagree": 0, "too_close_to_tell": 1}, "mean_difference": -0.932, "mean_absolute_difference_as_percent_of_the_mean_size": 6.9, "mean_absolute_difference_in_changes_between_members_as_percent_of_their_mean_size": 5.2}, "RPBE against r²SCAN": {"on_each_member's_sign": {"agree": 5, "disagree": 0}, "on_each_pair's_order": {"agree": 8, "disagree": 1, "too_close_to_tell": 1}, "mean_difference": 0.608, "mean_absolute_difference_as_percent_of_the_mean_size": 4.5, "mean_absolute_difference_in_changes_between_members_as_percent_of_their_mean_size": 14.7}}}, {"quantity": "the lasting energy of the relaxed slab and of all that left it, in eV", "methods_and_checks": ["Single points in VASP on structures from one r²SCAN trajectory for each member, counted from the slab at rest and the projectile far away. All the methods share those structures, and what an impact leaves is partly chance, so their agreement doesn't make a jump between members a trend. No such energy has been checked against a measurement. The periodic cells are small, which can change what leaves and the damage. Such cells were tested against much larger ones with Ar, on a learned potential. Where either cell lost an atom off its top, both lost as many in about 70%. The counts of broken bonds differed by 28% of their mean. Bonds are judged by distance."], "members": [{"member": "a point 0.1 Å from the highest Hf atom", "note": "No bond is left broken or new. Its own record lists a doubt."}, {"member": "a point 0.1 Å from the highest atom, which is Cl", "r²SCAN": 1.76, "r²SCAN+rVV10": 1.85, "PBEsol": 1.57, "RPBE": 1.4}, {"member": "a point 0.1 Å from the middle of the widest gap between the top atoms", "note": "Its own record lists a doubt.", "r²SCAN": 2.25, "r²SCAN+rVV10": 2.32, "PBEsol": 2.05, "RPBE": 1.95}, {"member": "point 1 of an evenly scattered sequence", "note": "No bond is left broken or new. Its own record lists a doubt."}, {"member": "point 2 of an evenly scattered sequence", "note": "No bond is left broken or new."}], "agreement": {"margin": 0.3, "all methods": {"on_each_member's_sign": {"agree": 2, "disagree": 0}, "on_each_pair's_order": {"agree": 1, "disagree": 0}}, "r²SCAN+rVV10 against r²SCAN": {"on_each_member's_sign": {"agree": 2, "disagree": 0}, "on_each_pair's_order": {"agree": 1, "disagree": 0}, "mean_difference": 0.08, "mean_absolute_difference_as_percent_of_the_mean_size": 4.0, "mean_absolute_difference_in_changes_between_members_as_percent_of_their_mean_size": 4.1}, "PBEsol against r²SCAN": {"on_each_member's_sign": {"agree": 2, "disagree": 0}, "on_each_pair's_order": {"agree": 1, "disagree": 0}, "mean_difference": -0.195, "mean_absolute_difference_as_percent_of_the_mean_size": 9.7, "mean_absolute_difference_in_changes_between_members_as_percent_of_their_mean_size": 2.0}, "RPBE against r²SCAN": {"on_each_member's_sign": {"agree": 2, "disagree": 0}, "on_each_pair's_order": {"agree": 1, "disagree": 0}, "mean_difference": -0.33, "mean_absolute_difference_as_percent_of_the_mean_size": 16.5, "mean_absolute_difference_in_changes_between_members_as_percent_of_their_mean_size": 12.2}}}]}